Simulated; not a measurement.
{"film": "amorphous In–Ga oxide (In:Ga = 1:5)", "defect": "one Cl in place of an O", "method": "Plane-wave PAW DFT in our DFT code, at the one k-point (¼, ¼, ¼) and at the film's own fixed lattice. r²SCAN found the structures, with the middle of a smooth cutoff at 330 eV in the searches and then at 540 eV. HSE06, DD-PBE0 and HISS are single points at those structures, at 510 eV. DD-PBE0 has 1/ε∞ = 0.298 of exact exchange, by the film's calculated ε∞, and HISS is a double range-separated hybrid. An even number of electrons was relaxed without spin, and then tested for a lower magnetic state in r²SCAN, but not in the hybrids. \"HSE06, relaxed\" is no single point, but has each structure converged again in HSE06. At each charge DFT relaxed starting structures about the site. Where a first round of those gave a form of the wanted sort, with an even number of electrons, a learned potential proposed more. The lowest form of that sort was taken, which needn't be the lowest in the cell. Where hops were searched, it then settled, step by step, into any lower minimum that it reaches with its charge kept, either over less than 0.2 eV or, if that minimum is no hop away, by a way no higher than its lowest hop. The film wasn't annealed about it. At +1 it's the ion Cl⁻ at the chosen O's site, or within 2.5 Å of it. At −1, r²SCAN searched for a form that traps two further electrons on metals, of which one lies within 4.2 Å of that site or of the ion. Where there is none, or the level (+1/−1) lies over the conduction edge, it's a shallow donor as far as this search shows, and any such trap is at most metastable. Its starts had the ion at or beside its site, so that form and level are for an ion that has had no time to diffuse away. Parting into a neutral vacancy and a distant ion is often lower, and is estimated apart, where both were calculated. That adds the vacancy's formation energy to that of the added ion that is its cell's lowest in r²SCAN, with no interaction or barrier. Charge 0 wasn't searched, since all three traps of one electron that we tested gave it to the band in a larger cell. A hop moves the defect by over 1.5 Å, or changes which anions are bonded to each other. It keeps its charge all the way, and in r²SCAN has a barrier back of at least 0.15 eV. Ways on which the charge leaves for a band weren't aimed at, and don't count. A move of under 2.5 Å counts only if the ion both loses a metal and gains one. Changing places with an O was hardly searched. A hop may only cross the void that it's in, and leaving that can take several times as much, so the lowest doesn't show how mobile it is. Its hops were aimed at places between the film's atoms. Most leave its own site vacant, though an O may move in. Those by way of a second vacancy, which may be far lower, weren't searched. A hop's barrier is r²SCAN's highest saddle over the start, with no zero-point energy or correction for images. Where it has several, those within 0.1 eV of that one were tested too, and some lower ones, as where its prefactor is large. Its rate adds the waiting time over any of them that lengthens the wait by a quarter or more in some method. An untested one may still be the slowest. A rate is along that one way, and counts no time in any minimum but the start. A hop's end may fall further. A single hop may be undone, so these aren't the activation energies of diffusion. Rates are from harmonic transition-state theory with quantum modes and no thermal expansion, times Skodje and Truhlar's tunnelling factor for a parabolic barrier. A prefactor is one saddle's rate divided by exp(−barrier/kT), so it includes the zero-point energy, which the barrier leaves out. Every method's rate has r²SCAN's prefactor, in which any other mode within 15 cm⁻¹ of zero counts as 15. A hop is a site's lowest of its sort in r²SCAN, even where the defect would sooner ionise. A site has no value where none of that sort was converged, and may have none where its search suggests a lower one, so those that have one needn't be typical. Nor has it one in a method in which the hop is shallow, with a filled level at its start or a counted saddle over the conduction edge or within 0.3 eV of it. Of a site's hops that end with the same sort of bonds among anions, only the lowest counts, and none does where a lower way was left unjoined. Two sites that lead to one form and hop count once. Each quantity is over the sites that have it in all the methods shown, if there are at least four, and a method that lacks over a fifth of its sites isn't shown. Any groups are by the metals about the defect's anion at the start.", "film's_making": "The film is modelled by 8 cubic, periodic and stoichiometric cells of 180 atoms, with no surface and no hydrogen of their own. A learned potential cooled each from a melt, at 10 K/ps from 1,900 to 700 K, at no pressure. r²SCAN relaxed the cells to zero pressure, though a cube keeps a shear stress of about 1 GPa, and aged them: it put a vacancy (neutral, and +2) or a proton at each O, or a hydride beside each metal atom, relaxed, undid that and relaxed again, and kept any form that was over 0.04 eV lower with no O–O or metal–metal bond. A wider search can still find lower ones. A sputtered or ALD film isn't made so, and its structure may differ.", "known_errors": {"hops": "At 14 sites of seven such defects in two compositions, r²SCAN's search was repeated with about twice the starts and paths. Two, of F and Cl in an O's place, found lower starts and hadn't ended. Of the others' 14 lowest barriers, eight stayed within 0.05 eV, and six fell, by 3 to 23%, so a lower hop is often missed. Converged again in cells four times as large, in r²SCAN at the lower cutoff, 13 barriers moved by 0.06 eV (root mean square; 4% of their mean), and one of them by about 20%. Another, which moves 26 atoms, didn't converge there. At the same structures, 94 r²SCAN barriers, none of them O₂'s, differed in VASP by 0.05 eV (root mean square; 4% of their mean), and the oxide ion's by 9%. Against the RPA at the same structures, 131 barriers of F, Cl, N₂ and the oxide ion differed by 8% in r²SCAN, 4% in HSE06, 5% in DD-PBE0 and 14% in HISS (root mean squares, over their mean of 1.3 eV). These defects' prefactors weren't tested, and nor was the harmonic approximation."}, "lab_check": {"hops": "We know of no measured barrier or rate that is surely this defect's, so these values are unchecked."}, "density_g/cm³": 5.5, "sites": "8 in 8 cells, each an O that was chosen at random, apart from its cell's others", "sites_at_which_a_hop_was_found,_by_charge": {"+1": 8}, "the barrier of the lowest hop found at charge +1 (Cl moves to another place), in eV": {"sites": 5, "mean": {"r²SCAN": 2.04, "HSE06": 2.08, "DD-PBE0": 2.11, "HISS": 2.27, "HSE06, relaxed": 2.08}, "standard_deviation": {"r²SCAN": 0.63, "HSE06": 0.65, "DD-PBE0": 0.68, "HISS": 0.74, "HSE06, relaxed": 0.64}, "least": {"r²SCAN": 1.34, "HSE06": 1.34, "DD-PBE0": 1.34, "HISS": 1.48, "HSE06, relaxed": 1.34}, "most": {"r²SCAN": 2.79, "HSE06": 2.85, "DD-PBE0": 2.89, "HISS": 3.05, "HSE06, relaxed": 2.83}, "note": "Those that have it needn't be typical."}, "log10 of the rate per second of the lowest hop found at charge +1 (Cl moves to another place), at 100 °C": {"sites": 5, "mean": {"r²SCAN": -14.4, "HSE06": -14.9, "DD-PBE0": -15.4, "HISS": -17.4, "HSE06, relaxed": -14.9}, "standard_deviation": {"r²SCAN": 8.8, "HSE06": 8.9, "DD-PBE0": 9.3, "HISS": 10.1, "HSE06, relaxed": 8.8}}, "log10 of the rate per second of the lowest hop found at charge +1 (Cl moves to another place), at 250 °C": {"sites": 5, "mean": {"r²SCAN": -6.5, "HSE06": -6.9, "DD-PBE0": -7.2, "HISS": -8.7, "HSE06, relaxed": -6.9}, "standard_deviation": {"r²SCAN": 6.4, "HSE06": 6.4, "DD-PBE0": 6.7, "HISS": 7.3, "HSE06, relaxed": 6.3}}, "log10 of the rate per second of the lowest hop found at charge +1 (Cl moves to another place), at 400 °C": {"sites": 5, "mean": {"r²SCAN": -2.1, "HSE06": -2.4, "DD-PBE0": -2.7, "HISS": -3.8, "HSE06, relaxed": -2.4}, "standard_deviation": {"r²SCAN": 5.0, "HSE06": 5.1, "DD-PBE0": 5.3, "HISS": 5.7, "HSE06, relaxed": 5.0}}}